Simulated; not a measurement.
{"subject": "Diffusion of Cd along the Σ5 (210)[001] symmetric tilt boundary of Cu (fcc)", "series": ["Solutes and the host's own atoms diffusing along the Σ5 (210)[001] symmetric tilt boundary of Cu (fcc), in which the moving element changes", "Diffusion of Cd along grain boundaries of Cu (fcc), in which the boundary changes", "Diffusion of Cd along the Σ5 (210)[001] symmetric tilt boundary of metals, in which the host changes"], "method": "Plane-wave PAW r²SCAN, at a cutoff of 450 eV, with no spin–orbit coupling, zero-point energy, tunnelling or entropy. The periodic cell has 180 sites and one defect, 8.8 Å from its images. Its size is fixed, as are the atoms at its second boundary, 12.3 Å away. The perfect crystal's cell has 108 sites, and meshes that are about as dense. A learned potential proposed the defect's forms and the hops between them, some of several atoms at once, within about 4.5 Å of the boundary. An optimiser of ours then relaxed on r²SCAN's forces the forms that might be lowest, and the forms and saddles of the lowest routes, aiming at 0.03 eV/Å, on 4 k-points and with a Gaussian smearing of 0.25 eV. Those runs had no spin. It passed by those of the host's hops that the potential, corrected by the case's DFT results, put about 0.3 eV or more under their route's top. Hops in which atoms pass from site to site in a ring round the cell were left out. Each relaxed hop was traced from end to end, in steps that move no atom by more than about 1 Å, so a short one may have no points but its ends and its top. No frequencies were calculated. Each energy is a single point on 27 k-points, with a search for lower electronic states, extrapolated from a smearing of 0.15 eV. There the program solves a few k-points and interpolates to the rest, and the search's trials take a coarser mesh. The other methods are such single points on r²SCAN's deciding structures, on 27 k-points, scaled to their own volume of Cu: PBEsol (360 eV, lengths × 0.9964) and RPBE (360 eV, lengths × 1.0269). Lengths, charges and moments are r²SCAN's. A route is a chain of hops that carries Cd on without end, at least partly along the named direction, and its migration barrier is its highest point over that defect's lowest form. A guest and its vacancy or extra atom travel together, within about half the cell's width, so routes on which they part are left out. Each activation energy counts from the lowest state in its own cell, so where the boundary binds the mover it can have a higher one than the crystal and still carry more. An activation energy adds the cost of forming that defect from the lowest state of Cd in the same cell, with the host's atoms taken from or given to the perfect crystal.", "known_errors": "In random cases without a gap, a second search, twice as hard and on another potential, changed the easiest direction's value by 0.03 eV on average (2% of the mean value), and by over 0.1 eV in 4 of 32, and the other direction's by 0.02 eV on average (1% of the mean value), and by over 0.1 eV in 3 of 32. In tests, mostly of metals' grain boundaries, a new search in a cell of about twice the area changed the easiest direction's value by 0.15 eV on average (8% of the mean value), and by over 0.1 eV in 7 of 12, and the other direction's by 0.13 eV on average (6% of the mean value), and by over 0.1 eV in 3 of 11. One ordered boundary or interface at 0 K isn't a real one, which is more disordered and has many routes.", "lab_check": "This sort missed its lab check, of activation energies in metals. Differences between guests in one metal were off by 0.41 eV, or 148% of their measured size. Differences between metals' self-diffusion were off by 0.50 eV, or 54% of their measured size. Most guests' measurements are of the triple product, which includes segregation, and were compared with the route's top over the guest in the perfect crystal. The median of three of our higher-energy boundaries stood for a polycrystal. Each was taken in its easiest direction, though a real polycrystal needs the harder ones too.", "clean_boundary": {"method": "r²SCAN", "crystal": "fcc", "sigma": 5, "disorientation_deg": 36.87, "energy_J_m2": 0.999, "excess_volume_A": 0.35, "work_of_separation_J_m2": 2.86, "roomiest_hole_radius_A": 2.02, "roomiest_hole_radius_in_the_bulk_A": 1.79, "repeat_in_coincidence_cells": 1, "found_by": "A search of 1,082 trials on interatomic potentials, ranked by the learned PET-MAD, varied the grains' slide, the boundary's number of atoms and its repeat, at the crystal's composition. r²SCAN relaxed the lowest candidates, and this is the lowest of those that ended soundly, or the simplest that ties with it."}, "doubts": ["Some of these results are doubtful; see the notes after them."], "in_the_perfect_crystal": [{"defect": "Cd on a site", "searched": {"PET-MAD": {"starts": 5, "forms": 1}, "r²SCAN": {"forms": 1}}, "forms": [{"form": "A", "Cd": {"neighbours_A": {"Cu": [2.61, 2.61, 2.61, 2.61, 2.61, 2.61, 2.61, 2.61, 2.61, 2.61, 2.61, 2.61]}, "next_atom_beyond_those_A": 3.58, "Voronoi_volume_A3": 12.6, "from_the_nearest_Cu_site_A": 0.0, "Bader_charge_e": 0.19}, "over_the_lowest_form_eV": {"r²SCAN": 0.0}}], "lowest_form_over_the_lowest_state_of_Cd_here_eV": {"r²SCAN": 0.0, "PBEsol": 0.0, "RPBE": 0.0}}, {"defect": "Cd in place of Cu, with one Cu vacancy", "searched": {"PET-MAD": {"starts": 20, "forms": 5, "paths": 9}, "r²SCAN": {"forms": 2, "paths": 2, "further_tops_looked_at": 1}}, "forms": [{"form": "A", "Cd": {"neighbours_A": {"Cu": [2.56, 2.56, 2.56, 2.56, 2.6, 2.6, 2.68, 2.68, 2.68, 2.68, 2.75]}, "next_atom_beyond_those_A": 3.38, "Voronoi_volume_A3": 14.0, "from_the_nearest_Cu_site_A": 0.21, "Bader_charge_e": 0.22}, "emptiest_Cu_site_before_it_was_emptied": {"neighbours_A": {"Cu": [2.53, 2.53, 2.53, 2.53, 2.53, 2.53, 2.53, 2.53, 2.53, 2.53, 2.53, 2.53]}, "next_atom_beyond_those_A": 3.58, "Voronoi_volume_A3": 11.4}, "nearest_atom_to_that_site_now_A": 2.32, "Cd_to_that_A": 2.32, "over_the_lowest_form_eV": {"r²SCAN": 0.0}}, {"form": "B", "Cd": {"neighbours_A": {"Cu": [2.6, 2.6, 2.61, 2.61, 2.61, 2.61, 2.61, 2.61, 2.62, 2.62, 2.62, 2.62]}, "next_atom_beyond_those_A": 3.56, "Voronoi_volume_A3": 12.6, "from_the_nearest_Cu_site_A": 0.02, "Bader_charge_e": 0.19}, "emptiest_Cu_site_before_it_was_emptied": {"neighbours_A": {"Cu": [2.53, 2.53, 2.53, 2.53, 2.53, 2.53, 2.53, 2.53, 2.53, 2.53, 2.53, 2.53]}, "next_atom_beyond_those_A": 3.58, "Voronoi_volume_A3": 11.4}, "nearest_atom_to_that_site_now_A": 2.44, "Cd_to_that_A": 4.36, "over_the_lowest_form_eV": {"r²SCAN": 0.24}}], "lowest_form_over_the_lowest_state_of_Cd_here_eV": {"r²SCAN": 0.91, "PBEsol": 1.01, "RPBE": 0.79}, "main_hops": [{"hop": 1, "between_forms": ["A", "A"], "atoms_that_move_A": [["Cd", 2.11]], "Cd_at_the_top": {"neighbours_A": {"Cu": [2.46, 2.46, 2.46, 2.46, 2.78, 2.78, 2.78, 2.78]}, "next_atom_beyond_those_A": 3.31, "Voronoi_volume_A3": 15.5, "Bader_charge_e": 0.3}, "top_over_its_two_ends_eV": {"r²SCAN": [0.44, 0.44]}, "top_over_the_lowest_form_eV": {"r²SCAN": 0.44}}, {"hop": 2, "between_forms": ["A", "B"], "atoms_that_move_A": [["Cu", 2.42]], "Cu_at_the_top": {"neighbours_A": {"Cu": [2.34, 2.34, 2.34, 2.35]}, "next_atom_beyond_those_A": 2.72, "Voronoi_volume_A3": 14.5, "Bader_charge_e": 0.07}, "top_over_its_two_ends_eV": {"r²SCAN": [0.81, 0.57]}, "top_over_the_lowest_form_eV": {"r²SCAN": 0.81}}], "lowest_route_in_any_direction": {"hops_in_a_repeat": 7, "repeat_A": 2.53, "highest_hop": 2, "migration_barrier_eV": {"r²SCAN": 0.81, "PBEsol": 0.82, "RPBE": 0.7}}}, {"defect": "Cd as an interstitial, or on a site beside an interstitial Cu atom", "not_calculated": "The learned potential put this defect's forms, and any routes that it found, over 1 eV above another's."}], "at_the_boundary": [{"defect": "Cd on a site", "searched": {"PET-MAD": {"starts": 22, "forms": 6}, "r²SCAN": {"forms": 1}}, "forms": [{"form": "A", "Cd": {"height_A": 0.0, "neighbours_A": {"Cu": [2.69, 2.69, 2.69, 2.7, 2.7, 2.7, 2.7, 2.7, 2.73, 2.73, 2.74, 2.74]}, "next_atom_beyond_those_A": 3.54, "Voronoi_volume_A3": 14.5, "from_the_nearest_Cu_site_A": 0.04, "Bader_charge_e": 0.25}, "over_the_lowest_form_eV": {"r²SCAN": 0.0}}]}, {"defect": "Cd in place of Cu, with one Cu vacancy", "searched": {"PET-MAD": {"starts": 219, "forms": 163, "paths": 173}, "r²SCAN": {"forms": 9, "paths": 7, "further_tops_looked_at": 4}}, "forms": [{"form": "A", "Cd": {"height_A": 0.0, "neighbours_A": {"Cu": [2.66, 2.66, 2.69, 2.81, 2.81, 2.82, 2.83, 2.87, 2.88, 3.12, 3.13, 3.13, 3.13, 3.34, 3.35]}, "next_atom_beyond_those_A": 3.74, "Voronoi_volume_A3": 16.3, "from_the_nearest_Cu_site_A": 1.13, "Bader_charge_e": 0.31}, "emptiest_Cu_site_before_it_was_emptied": {"height_A": 1.13, "neighbours_A": {"Cu": [2.27, 2.4, 2.44, 2.44, 2.45, 2.45, 2.47, 2.62, 2.62, 2.7]}, "next_atom_beyond_those_A": 3.44, "Voronoi_volume_A3": 11.8}, "nearest_atom_to_that_site_now_A": 1.14, "Cd_to_that_A": 1.14, "over_the_lowest_form_eV": {"r²SCAN": 0.0}}, {"form": "B", "Cd": {"height_A": 1.05, "neighbours_A": {"Cu": [2.39, 2.52, 2.58, 2.58, 2.59, 2.63, 2.65, 2.69, 2.7, 2.78]}, "next_atom_beyond_those_A": 3.38, "Voronoi_volume_A3": 13.7, "from_the_nearest_Cu_site_A": 0.16, "Bader_charge_e": 0.17}, "emptiest_Cu_site_before_it_was_emptied": {"height_A": 1.13, "neighbours_A": {"Cu": [2.27, 2.4, 2.44, 2.44, 2.45, 2.45, 2.47, 2.62, 2.62, 2.7]}, "next_atom_beyond_those_A": 3.44, "Voronoi_volume_A3": 11.8}, "nearest_atom_to_that_site_now_A": 1.63, "Cd_to_that_A": 4.25, "over_the_lowest_form_eV": {"r²SCAN": 1.15}}], "lowest_form_over_the_lowest_state_of_Cd_here_eV": {"r²SCAN": 0.0, "PBEsol": 0.0, "RPBE": 0.0}, "main_hops": [{"hop": 1, "between_forms": ["one that isn't listed", "one that isn't listed"], "atoms_that_move_A": [["Cd", 2.34], ["Cu", 2.01], ["Cu", 0.83]], "Cd_at_the_top": {"height_A": 1.2, "neighbours_A": {"Cu": [2.46, 2.49, 2.5, 2.54, 2.58, 2.67, 2.69, 2.92, 3.0, 3.05, 3.07]}, "next_atom_beyond_those_A": 3.39, "Voronoi_volume_A3": 14.5, "Bader_charge_e": 0.19}, "top_over_the_lowest_form_eV": {"r²SCAN": 1.28}}, {"hop": 2, "between_forms": ["A", "B"], "atoms_that_move_A": [["Cu", 2.42], ["Cu", 2.4], ["Cu", 1.64], ["Cd", 1.06]], "Cd_at_the_top": {"height_A": 0.89, "neighbours_A": {"Cu": [2.41, 2.55, 2.59, 2.6, 2.62, 2.66, 2.67, 2.7, 2.72, 2.77]}, "next_atom_beyond_those_A": 3.31, "Voronoi_volume_A3": 14.0, "Bader_charge_e": 0.19}, "top_over_its_two_ends_eV": {"r²SCAN": [1.34, 0.19]}, "top_over_the_lowest_form_eV": {"r²SCAN": 1.34}}], "lowest_route_along_[001]": {"hops_in_a_repeat": 6, "repeat_A": {"[001]": 1.79, "[1-20]": 4.0}, "highest_hop": 2, "migration_barrier_eV": {"r²SCAN": 1.34, "PBEsol": 1.32, "RPBE": 1.15}}, "lowest_route_along_[1-20]": {"hops_in_a_repeat": 6, "repeat_A": {"[001]": 1.79, "[1-20]": 4.0}, "highest_hop": 2, "migration_barrier_eV": {"r²SCAN": 1.34, "PBEsol": 1.32, "RPBE": 1.15}}}, {"defect": "Cd as an interstitial, or on a site beside an interstitial Cu atom", "searched": {"PET-MAD": {"starts": 146, "forms": 53, "paths": 808}, "r²SCAN": {"forms": 17, "paths": 18, "further_tops_looked_at": 5}}, "forms": [{"form": "A", "Cd": {"height_A": 0.0, "neighbours_A": {"Cu": [2.66, 2.66, 2.67, 2.71, 2.71, 2.73, 2.73, 2.76, 2.76, 2.79, 2.79, 2.84, 2.84]}, "next_atom_beyond_those_A": 3.5, "Voronoi_volume_A3": 14.7, "from_the_nearest_Cu_site_A": 0.05, "Bader_charge_e": 0.31}, "Cu_atom_farthest_off_a_site": {"height_A": 0.0, "neighbours_A": {"Cu": [2.29, 2.29, 2.34, 2.34, 2.35, 2.37, 2.37, 2.58, 2.85, 2.85], "Cd": [2.67]}, "next_atom_beyond_those_A": 3.66, "Voronoi_volume_A3": 10.6, "from_the_nearest_Cu_site_A": 2.01}, "Cd_to_that_A": 2.67, "host_atoms_well_off_their_sites": 1, "over_the_lowest_form_eV": {"r²SCAN": 0.0}}, {"form": "B", "Cd": {"height_A": 0.0, "neighbours_A": {"Cu": [2.67, 2.67, 2.67, 2.71, 2.71, 2.72, 2.72, 2.77, 2.77, 2.79, 2.79, 2.84, 2.84]}, "next_atom_beyond_those_A": 3.52, "Voronoi_volume_A3": 14.7, "from_the_nearest_Cu_site_A": 0.07, "Bader_charge_e": 0.3}, "Cu_atom_farthest_off_a_site": {"height_A": 0.0, "neighbours_A": {"Cu": [2.3, 2.3, 2.33, 2.34, 2.35, 2.36, 2.37, 2.59, 2.85, 2.85], "Cd": [2.67]}, "next_atom_beyond_those_A": 3.67, "Voronoi_volume_A3": 10.6, "from_the_nearest_Cu_site_A": 2.01}, "Cd_to_that_A": 2.67, "host_atoms_well_off_their_sites": 1, "over_the_lowest_form_eV": {"r²SCAN": 0.01}}, {"form": "C", "Cd": {"height_A": 0.0, "neighbours_A": {"Cu": [2.67, 2.67, 2.69, 2.69, 2.7, 2.7, 2.7, 2.71, 2.73, 2.73, 2.77, 2.77]}, "next_atom_beyond_those_A": 3.47, "Voronoi_volume_A3": 14.6, "from_the_nearest_Cu_site_A": 0.15, "Bader_charge_e": 0.25}, "Cu_atom_farthest_off_a_site": {"height_A": 0.0, "neighbours_A": {"Cu": [2.25, 2.26, 2.35, 2.35, 2.35, 2.35, 2.41, 2.51, 2.54]}, "next_atom_beyond_those_A": 2.97, "Voronoi_volume_A3": 10.5, "from_the_nearest_Cu_site_A": 1.93}, "Cd_to_that_A": 4.33, "host_atoms_well_off_their_sites": 1, "over_the_lowest_form_eV": {"r²SCAN": 0.05}}, {"form": "D", "Cd": {"height_A": 1.02, "neighbours_A": {"Cu": [2.39, 2.58, 2.59, 2.59, 2.61, 2.62, 2.62, 2.72, 2.75, 2.75]}, "next_atom_beyond_those_A": 3.43, "Voronoi_volume_A3": 14.0, "from_the_nearest_Cu_site_A": 0.13, "Bader_charge_e": 0.17}, "Cu_atom_farthest_off_a_site": {"height_A": 0.01, "neighbours_A": {"Cu": [2.26, 2.26, 2.35, 2.35, 2.37, 2.37, 2.42, 2.52, 2.52]}, "next_atom_beyond_those_A": 2.97, "Voronoi_volume_A3": 10.6, "from_the_nearest_Cu_site_A": 1.91}, "Cd_to_that_A": 3.43, "host_atoms_well_off_their_sites": 1, "over_the_lowest_form_eV": {"r²SCAN": 0.59}}, {"form": "E", "Cd": {"height_A": 1.21, "neighbours_A": {"Cu": [2.46, 2.53, 2.54, 2.54, 2.61, 2.63, 2.63, 2.75, 2.81, 3.02, 3.1]}, "next_atom_beyond_those_A": 3.24, "Voronoi_volume_A3": 14.2, "from_the_nearest_Cu_site_A": 0.68, "Bader_charge_e": 0.21}, "Cu_atom_farthest_off_a_site": {"height_A": 0.02, "neighbours_A": {"Cu": [2.27, 2.28, 2.36, 2.36, 2.37, 2.39, 2.52, 2.53], "Cd": [2.54]}, "next_atom_beyond_those_A": 2.86, "Voronoi_volume_A3": 10.8, "from_the_nearest_Cu_site_A": 1.99}, "Cd_to_that_A": 2.54, "host_atoms_well_off_their_sites": 2, "over_the_lowest_form_eV": {"r²SCAN": 0.87}}, {"form": "F", "Cd": {"height_A": 0.08, "neighbours_A": {"Cu": [2.6, 2.64, 2.68, 2.7, 2.71, 2.72, 2.77, 2.79, 2.82, 2.94, 2.94, 2.95, 3.0, 3.21]}, "next_atom_beyond_those_A": 3.41, "Voronoi_volume_A3": 15.3, "from_the_nearest_Cu_site_A": 0.14, "Bader_charge_e": 0.32}, "Cu_atom_farthest_off_a_site": {"height_A": 0.01, "neighbours_A": {"Cu": [2.28, 2.29, 2.32, 2.32, 2.34, 2.35, 2.38, 2.53, 2.89, 2.92], "Cd": [2.68]}, "next_atom_beyond_those_A": 3.62, "Voronoi_volume_A3": 10.5, "from_the_nearest_Cu_site_A": 2.0}, "Cd_to_that_A": 2.68, "host_atoms_well_off_their_sites": 2, "over_the_lowest_form_eV": {"r²SCAN": 0.88}}, {"form": "G", "Cd": {"height_A": 0.09, "neighbours_A": {"Cu": [2.59, 2.64, 2.69, 2.7, 2.7, 2.71, 2.76, 2.79, 2.84, 2.92, 2.96, 2.96, 3.03, 3.23]}, "next_atom_beyond_those_A": 3.4, "Voronoi_volume_A3": 15.3, "from_the_nearest_Cu_site_A": 0.15, "Bader_charge_e": 0.32}, "Cu_atom_farthest_off_a_site": {"height_A": 0.01, "neighbours_A": {"Cu": [2.28, 2.29, 2.32, 2.33, 2.35, 2.37, 2.37, 2.53, 2.9, 2.92], "Cd": [2.69]}, "next_atom_beyond_those_A": 3.6, "Voronoi_volume_A3": 10.6, "from_the_nearest_Cu_site_A": 1.98}, "Cd_to_that_A": 2.69, "host_atoms_well_off_their_sites": 2, "over_the_lowest_form_eV": {"r²SCAN": 0.96}}, {"form": "H", "Cd": {"height_A": 1.51, "neighbours_A": {"Cu": [2.45, 2.49, 2.5, 2.71, 2.71, 2.72, 2.8, 2.83, 2.95, 2.96, 3.04, 3.09]}, "next_atom_beyond_those_A": 3.11, "Voronoi_volume_A3": 14.6, "from_the_nearest_Cu_site_A": 0.54, "Bader_charge_e": 0.28}, "Cu_atom_farthest_off_a_site": {"height_A": 0.02, "neighbours_A": {"Cu": [2.29, 2.31, 2.34, 2.35, 2.36, 2.37, 2.71, 2.71, 2.76, 2.85], "Cd": [2.45]}, "next_atom_beyond_those_A": 3.65, "Voronoi_volume_A3": 10.9, "from_the_nearest_Cu_site_A": 1.74}, "Cd_to_that_A": 2.45, "host_atoms_well_off_their_sites": 3, "over_the_lowest_form_eV": {"r²SCAN": 0.98}}, {"form": "I", "Cd": {"height_A": 0.09, "neighbours_A": {"Cu": [2.59, 2.6, 2.61, 2.62, 2.65, 2.67, 2.76, 2.9, 2.93, 2.93, 2.95, 2.97]}, "next_atom_beyond_those_A": 3.45, "Voronoi_volume_A3": 15.4, "from_the_nearest_Cu_site_A": 0.5, "Bader_charge_e": 0.26}, "Cu_atom_farthest_off_a_site": {"height_A": 0.02, "neighbours_A": {"Cu": [2.26, 2.27, 2.35, 2.35, 2.36, 2.38, 2.49, 2.49], "Cd": [2.6]}, "next_atom_beyond_those_A": 2.95, "Voronoi_volume_A3": 10.7, "from_the_nearest_Cu_site_A": 1.95}, "Cd_to_that_A": 2.6, "host_atoms_well_off_their_sites": 2, "over_the_lowest_form_eV": {"r²SCAN": 1.12}}], "main_hops": [{"hop": 1, "between_forms": ["G", "one that isn't listed"], "atoms_that_move_A": [["Cu", 1.79], ["Cu", 1.76], ["Cd", 1.56]], "Cd_at_the_top": {"height_A": 0.02, "neighbours_A": {"Cu": [2.65, 2.66, 2.69, 2.73, 2.74, 2.74, 2.76, 2.76, 2.78, 3.04, 3.05, 3.09, 3.11, 3.23, 3.24]}, "next_atom_beyond_those_A": 3.61, "Voronoi_volume_A3": 15.5, "Bader_charge_e": 0.29}, "top_over_the_lowest_form_eV": {"r²SCAN": 1.06}}, {"hop": 2, "between_forms": ["H", "one that isn't listed"], "atoms_that_move_A": [["Cu", 1.6], ["Cd", 1.28]], "Cd_at_the_top": {"height_A": 1.45, "neighbours_A": {"Cu": [2.46, 2.47, 2.47, 2.65, 2.67, 2.69, 2.72, 2.75, 2.89]}, "next_atom_beyond_those_A": 3.18, "Voronoi_volume_A3": 14.7, "Bader_charge_e": 0.27}, "top_over_the_lowest_form_eV": {"r²SCAN": 1.06}}, {"hop": 3, "between_forms": ["E", "H"], "atoms_that_move_A": [["Cu", 1.62], ["Cd", 1.27]], "Cd_at_the_top": {"height_A": 1.45, "neighbours_A": {"Cu": [2.46, 2.46, 2.47, 2.63, 2.67, 2.69, 2.7, 2.76, 2.86]}, "next_atom_beyond_those_A": 3.2, "Voronoi_volume_A3": 14.6, "Bader_charge_e": 0.27}, "top_over_its_two_ends_eV": {"r²SCAN": [0.22, 0.11]}, "top_over_the_lowest_form_eV": {"r²SCAN": 1.09}}, {"hop": 4, "between_forms": ["F", "B"], "atoms_that_move_A": [["Cu", 2.56], ["Cu", 2.1]], "Cu_at_the_top": {"height_A": 1.75, "neighbours_A": {"Cu": [2.27, 2.31, 2.36, 2.48, 2.57, 2.73], "Cd": [2.6]}, "next_atom_beyond_those_A": 2.87, "Voronoi_volume_A3": 13.4, "Bader_charge_e": 0.01}, "top_over_its_two_ends_eV": {"r²SCAN": [0.22, 1.09]}, "top_over_the_lowest_form_eV": {"r²SCAN": 1.1}}, {"hop": 5, "between_forms": ["one that isn't listed", "D"], "atoms_that_move_A": [["Cu", 2.23], ["Cd", 1.27]], "Cd_at_the_top": {"height_A": 0.84, "neighbours_A": {"Cu": [2.37, 2.52, 2.53, 2.54, 2.64, 2.76, 2.83, 2.85, 2.91, 3.0]}, "next_atom_beyond_those_A": 3.09, "Voronoi_volume_A3": 14.7, "Bader_charge_e": 0.23}, "top_over_the_lowest_form_eV": {"r²SCAN": 1.27}}, {"hop": 6, "between_forms": ["D", "I"], "atoms_that_move_A": [["Cd", 2.24], ["Cu", 2.12]], "Cd_at_the_top": {"height_A": 0.46, "neighbours_A": {"Cu": [2.46, 2.52, 2.52, 2.66, 2.75, 2.78, 2.86, 2.87]}, "next_atom_beyond_those_A": 3.37, "Voronoi_volume_A3": 16.4, "Bader_charge_e": 0.27}, "top_over_its_two_ends_eV": {"r²SCAN": [0.7, 0.17]}, "top_over_the_lowest_form_eV": {"r²SCAN": 1.29}}, {"hop": 7, "between_forms": ["G", "B"], "atoms_that_move_A": [["Cu", 2.63], ["Cu", 2.37]], "Cu_at_the_top": {"height_A": 0.48, "neighbours_A": {"Cu": [2.33, 2.35, 2.36, 2.37, 2.61, 2.64, 2.72, 2.85]}, "next_atom_beyond_those_A": 3.17, "Voronoi_volume_A3": 14.2, "Bader_charge_e": 0.0}, "top_over_its_two_ends_eV": {"r²SCAN": [0.34, 1.29]}, "top_over_the_lowest_form_eV": {"r²SCAN": 1.3}}], "lowest_route_along_[001]": {"hops_in_a_repeat": 11, "repeat_A": {"[001]": 3.58, "[1-20]": 0.0}, "highest_hop": 4, "migration_barrier_eV": {"r²SCAN": 1.1, "PBEsol": 1.12, "RPBE": 0.94}}, "lowest_route_along_[1-20]": {"hops_in_a_repeat": 9, "repeat_A": {"[001]": 1.79, "[1-20]": 4.0}, "highest_hop": 7, "migration_barrier_eV": {"r²SCAN": 1.3, "PBEsol": 1.36, "RPBE": 1.12}}}], "result": {"in the perfect crystal": {"carried_in_r²SCAN_by": "Cd in place of Cu, with one Cu vacancy", "activation_energy_eV": {"r²SCAN": 1.72, "PBEsol": 1.83, "RPBE": 1.49}}, "along [001]": {"carried_in_r²SCAN_by": "Cd in place of Cu, with one Cu vacancy", "activation_energy_eV": {"r²SCAN": 1.34, "PBEsol": 1.32, "RPBE": 1.15}}, "along [1-20]": {"carried_in_r²SCAN_by": "Cd in place of Cu, with one Cu vacancy", "activation_energy_eV": {"r²SCAN": 1.34, "PBEsol": 1.32, "RPBE": 1.15}}, "segregation_energy_eV_negative_if_bound": {"r²SCAN": -0.85, "PBEsol": -0.84, "RPBE": -0.75}, "easiest_top_over_the_lowest_state_in_the_perfect_crystal_eV": {"r²SCAN": 0.49, "PBEsol": 0.49, "RPBE": 0.4}, "easiest_direction_less_the_perfect_crystal_eV": {"r²SCAN": -0.38, "PBEsol": -0.51, "RPBE": -0.33}, "agreement": "The methods agree on the sign. In r²SCAN, PBEsol and RPBE the activation energy is lower along the boundary. They span 0.18 eV, or 35% of the largest.", "with_the_segregation_energy_counted": {"about": "That difference plus the segregation energy is the change in the activation energy of the flux of Cd, while it's dilute and in equilibrium with the perfect crystal. A strongly bound one soon fills its sites, and then gains less.", "easiest_direction_less_the_perfect_crystal_eV": {"r²SCAN": -1.23, "PBEsol": -1.34, "RPBE": -1.09}, "agreement": "The methods agree on the sign. In r²SCAN, PBEsol and RPBE that flux has a lower activation energy along the boundary. They span 0.25 eV, or 19% of the largest."}, "log10_rates": {"about": "The common logarithm of (kT/h) exp(−E/kT), per second, with that activation energy as E. The prefactor is assumed, and entropies and correlation are left out, so it may be off by a few powers of ten.", "at_100_C": {"easiest direction": {"r²SCAN": -5.2, "PBEsol": -4.9, "RPBE": -2.6, "spread": 2.6}, "perfect crystal": {"r²SCAN": -10.3, "PBEsol": -11.8, "RPBE": -7.2, "spread": 4.6}}, "at_400_C": {"easiest direction": {"r²SCAN": 3.1, "PBEsol": 3.3, "RPBE": 4.5, "spread": 1.4}, "perfect crystal": {"r²SCAN": 0.3, "PBEsol": -0.6, "RPBE": 2.0, "spread": 2.6}}}}, "structures": {"of": "Cd in place of Cu, with one Cu vacancy, at the boundary, relaxed in r²SCAN", "cell_A": [[10.727, 0.0, 0.0], [3.5757, 7.9954, 0.0], [0.0, 0.0, 24.6857]], "boundary_at_z_A": 12.34, "symbols": "Cu Cu Cu Cu Cu Cu Cu Cu Cu Cu Cu Cu Cu Cu Cu Cu Cu Cu Cu Cu Cu Cu Cu Cu Cu Cu Cu Cu Cu Cu Cu Cu Cu Cu Cu Cu Cu Cu Cu Cu Cu Cu Cu Cu Cu Cu Cu Cu Cu Cu Cu Cu Cu Cu Cu Cu Cu Cu Cu Cu Cu Cu Cu Cu Cu Cu Cu Cu Cu Cu Cu Cu Cu Cu Cu Cu Cu Cu Cu Cu Cu Cu Cu Cu Cu Cu Cu Cu Cu Cu Cu Cu Cu Cu Cu Cu Cu Cu Cu Cu Cu Cu Cu Cu Cu Cu Cu Cu Cu Cu Cu Cu Cu Cu Cu Cu Cu Cu Cu Cu Cu Cu Cu Cu Cu Cu Cu Cu Cu Cu Cu Cu Cu Cu Cu Cu Cu Cu Cu Cu Cu Cu Cu Cu Cu Cu Cu Cu Cu Cu Cu Cu Cu Cu Cu Cu Cu Cu Cu Cu Cu Cu Cu Cu Cu Cu Cu Cu Cu Cu Cu Cu Cu Cu Cu Cu Cu Cu Cd", "lowest_form_A": [[-0.89, 3.9, 0.0], [0.89, 2.36, 1.13], [2.68, 0.77, 1.67], [2.68, 0.77, 23.01], [0.89, 2.36, 23.55], [2.68, 3.9, 0.0], [4.47, 2.36, 1.13], [6.26, 0.77, 1.67], [6.26, 0.77, 23.01], [4.47, 2.36, 23.55], [0.89, 7.9, 0.0], [2.68, 6.36, 1.13], [4.47, 4.77, 1.67], [4.47, 4.77, 23.01], [2.68, 6.36, 23.55], [6.26, 3.9, 0.0], [8.04, 2.36, 1.13], [9.83, 0.77, 1.67], [9.83, 0.77, 23.01], [8.04, 2.36, 23.55], [4.47, 7.9, 0.0], [6.26, 6.36, 1.13], [8.04, 4.77, 1.67], [8.04, 4.77, 23.01], [6.26, 6.36, 23.55], [8.04, 7.9, 0.0], [9.83, 6.36, 1.13], [11.62, 4.77, 1.67], [11.62, 4.77, 23.01], [9.83, 6.36, 23.55], [-0.89, 3.21, 2.57], [0.89, 1.57, 3.41], [0.89, 3.99, 4.18], [-0.88, 2.4, 4.99], [0.89, 0.79, 5.8], [0.9, 3.2, 6.6], [2.65, 1.6, 7.42], [0.9, 0.0, 8.22], [0.89, 2.4, 9.08], [2.62, 0.8, 9.87], [-0.85, 3.2, 10.75], [2.9, -0.1, 12.34], [2.63, 3.21, 13.93], [-0.85, 3.2, 13.94], [2.62, 0.8, 14.81], [0.89, 2.4, 15.6], [0.9, 0.0, 16.46], [2.65, 1.6, 17.27], [0.89, 3.2, 18.08], [0.89, 0.79, 18.89], [-0.89, 2.4, 19.69], [0.89, 3.99, 20.51], [0.89, 1.57, 21.28], [-0.89, 3.21, 22.11], [2.68, 3.21, 2.57], [4.47, 1.57, 3.41], [4.47, 3.99, 4.17], [2.67, 2.39, 4.99], [4.46, 0.8, 5.8], [4.45, 3.19, 6.58], [6.26, 1.6, 7.39], [4.44, 0.02, 8.18], [4.44, 2.42, 8.96], [6.25, 0.79, 9.77], [2.63, 3.21, 10.75], [4.47, 1.62, 11.21], [6.23, 0.07, 12.34], [4.47, 1.63, 13.47], [6.25, 0.79, 14.92], [4.44, 2.42, 15.73], [4.44, 0.02, 16.5], [6.26, 1.6, 17.3], [4.45, 3.19, 18.11], [4.46, 0.8, 18.89], [2.67, 2.39, 19.7], [4.47, 3.99, 20.52], [4.47, 1.57, 21.28], [2.68, 3.21, 22.12], [0.89, 7.21, 2.56], [2.68, 5.57, 3.41], [2.68, 7.99, 4.16], [0.9, 6.4, 4.97], [2.68, 4.79, 5.8], [2.69, 7.2, 6.57], [4.46, 5.58, 7.39], [2.66, 4.0, 8.23], [2.7, 6.44, 8.95], [4.47, 4.77, 9.79], [0.86, 7.2, 10.62], [2.7, 5.64, 11.2], [4.48, 4.08, 12.34], [2.7, 5.64, 13.48], [0.86, 7.2, 14.06], [4.47, 4.77, 14.89], [2.7, 6.44, 15.73], [2.66, 4.0, 16.46], [4.46, 5.59, 17.3], [2.69, 7.2, 18.12], [2.68, 4.79, 18.89], [0.9, 6.4, 19.71], [2.68, 7.99, 20.52], [2.68, 5.57, 21.28], [0.89, 7.21, 22.12], [6.26, 3.21, 2.57], [8.05, 1.58, 3.41], [8.05, 3.99, 4.17], [6.26, 2.4, 4.98], [8.06, 0.8, 5.8], [8.06, 3.2, 6.58], [9.86, 1.59, 7.42], [8.07, 0.01, 8.2], [8.07, 2.41, 8.96], [9.9, 0.78, 9.89], [6.26, 3.2, 10.66], [8.04, 1.62, 11.21], [9.64, -0.08, 12.34], [8.04, 1.62, 13.47], [6.26, 3.2, 14.02], [9.9, 0.78, 14.8], [8.07, 2.41, 15.73], [8.07, 0.01, 16.48], [9.86, 1.59, 17.26], [8.06, 3.2, 18.1], [8.06, 0.8, 18.88], [6.26, 2.4, 19.7], [8.05, 3.99, 20.51], [8.05, 1.58, 21.27], [6.26, 3.21, 22.12], [4.47, 7.2, 2.56], [6.26, 5.57, 3.41], [6.25, 7.99, 4.16], [4.47, 6.39, 4.97], [6.26, 4.78, 5.8], [6.25, 7.19, 6.57], [8.04, 5.59, 7.38], [6.25, 3.99, 8.2], [6.24, 6.42, 8.95], [8.05, 4.75, 9.77], [4.5, 7.24, 10.79], [6.28, 5.6, 11.21], [8.04, 4.05, 12.34], [6.28, 5.6, 13.48], [4.5, 7.24, 13.89], [8.05, 4.75, 14.92], [6.24, 6.42, 15.73], [6.25, 3.99, 16.49], [8.04, 5.6, 17.3], [6.25, 7.2, 18.12], [6.26, 4.78, 18.89], [4.47, 6.39, 19.71], [6.26, 7.99, 20.52], [6.26, 5.57, 21.28], [4.47, 7.2, 22.12], [8.05, 7.21, 2.57], [9.83, 5.57, 3.41], [9.83, 8.0, 4.16], [8.04, 6.4, 4.98], [9.84, 4.8, 5.8], [9.83, 7.21, 6.56], [11.63, 5.61, 7.38], [9.85, 3.99, 8.21], [9.83, 6.42, 8.92], [11.61, 4.8, 9.79], [8.05, 7.21, 10.58], [9.78, 5.65, 11.2], [11.6, 4.36, 12.34], [9.78, 5.65, 13.48], [8.05, 7.21, 14.11], [11.61, 4.8, 14.9], [9.83, 6.42, 15.77], [9.85, 3.99, 16.47], [11.63, 5.61, 17.3], [9.83, 7.21, 18.12], [9.84, 4.8, 18.88], [8.04, 6.4, 19.71], [9.83, 8.0, 20.52], [9.84, 5.57, 21.27], [8.05, 7.2, 22.12], [0.91, 1.67, 12.34]], "top_of_the_easiest_route_A": [[-0.89, 3.9, 0.0], [0.89, 2.36, 1.13], [2.68, 0.77, 1.67], [2.68, 0.77, 23.01], [0.89, 2.36, 23.55], [2.68, 3.9, 0.0], [4.47, 2.36, 1.13], [6.26, 0.77, 1.67], [6.26, 0.77, 23.01], [4.47, 2.36, 23.55], [0.89, 7.9, 0.0], [2.68, 6.36, 1.13], [4.47, 4.77, 1.67], [4.47, 4.77, 23.01], [2.68, 6.36, 23.55], [6.26, 3.9, 0.0], [8.04, 2.36, 1.13], [9.83, 0.77, 1.67], [9.83, 0.77, 23.01], [8.04, 2.36, 23.55], [4.47, 7.9, 0.0], [6.26, 6.36, 1.13], [8.04, 4.77, 1.67], [8.04, 4.77, 23.01], [6.26, 6.36, 23.55], [8.04, 7.9, 0.0], [9.83, 6.36, 1.13], [11.62, 4.77, 1.67], [11.62, 4.77, 23.01], [9.83, 6.36, 23.55], [-0.89, 3.22, 2.56], [0.9, 1.58, 3.41], [0.9, 4.01, 4.16], [-0.89, 2.41, 4.97], [0.9, 0.82, 5.79], [0.89, 3.23, 6.57], [2.69, 1.64, 7.37], [0.9, 0.04, 8.19], [0.9, 2.48, 8.96], [2.75, 0.8, 9.73], [-0.9, 3.39, 10.81], [2.79, -0.08, 12.41], [2.66, 3.12, 13.98], [0.38, 1.86, 13.76], [2.59, 0.78, 14.88], [0.9, 2.39, 15.91], [0.85, -0.05, 16.5], [2.71, 1.51, 17.32], [0.87, 3.15, 18.19], [0.88, 0.75, 18.89], [-0.92, 2.35, 19.72], [0.88, 3.96, 20.54], [0.89, 1.55, 21.28], [-0.9, 3.19, 22.12], [2.68, 3.22, 2.56], [4.48, 1.59, 3.41], [4.48, 4.02, 4.16], [2.69, 2.42, 4.97], [4.49, 0.83, 5.79], [4.48, 3.24, 6.56], [6.28, 1.65, 7.38], [4.52, 0.03, 8.19], [4.48, 2.47, 8.92], [6.25, 0.87, 9.78], [2.76, 3.38, 10.56], [4.41, 1.72, 11.25], [6.31, 0.38, 12.28], [4.45, 1.45, 13.53], [6.38, 0.69, 14.81], [4.47, 2.35, 15.73], [4.51, -0.08, 16.35], [6.24, 1.53, 17.29], [4.48, 3.15, 18.13], [4.48, 0.74, 18.88], [2.69, 2.35, 19.72], [4.47, 3.97, 20.53], [4.47, 1.55, 21.28], [2.68, 3.2, 22.12], [0.89, 7.21, 2.57], [2.68, 5.58, 3.41], [2.68, 8.0, 4.16], [0.89, 6.41, 4.98], [2.68, 4.83, 5.79], [2.67, 7.22, 6.58], [4.48, 5.64, 7.37], [2.67, 4.06, 8.17], [2.67, 6.46, 8.95], [4.5, 4.87, 9.74], [0.84, 7.26, 10.74], [2.73, 5.74, 11.24], [4.46, 4.09, 12.34], [2.74, 5.64, 13.52], [0.64, 6.93, 13.64], [4.46, 4.72, 14.93], [2.66, 6.29, 15.81], [2.7, 3.92, 16.54], [4.47, 5.55, 17.33], [2.65, 7.14, 18.14], [2.67, 4.75, 18.91], [0.87, 6.35, 19.71], [2.67, 7.96, 20.52], [2.68, 5.55, 21.28], [0.89, 7.19, 22.12], [6.26, 3.22, 2.56], [8.05, 1.59, 3.41], [8.06, 4.01, 4.16], [6.27, 2.43, 4.97], [8.05, 0.82, 5.8], [8.07, 3.23, 6.56], [9.84, 1.63, 7.39], [8.03, 0.04, 8.23], [8.07, 2.49, 8.95], [9.83, 0.83, 9.8], [6.22, 3.26, 10.62], [8.07, 1.73, 11.21], [9.76, 0.05, 12.38], [8.28, 1.83, 13.48], [6.21, 3.13, 14.0], [9.61, 0.51, 14.96], [8.02, 2.36, 15.77], [7.96, -0.13, 16.54], [9.78, 1.53, 17.32], [8.03, 3.15, 18.13], [8.01, 0.74, 18.9], [6.25, 2.36, 19.72], [8.03, 3.96, 20.54], [8.03, 1.54, 21.28], [6.25, 3.2, 22.12], [4.47, 7.21, 2.56], [6.27, 5.59, 3.41], [6.27, 8.01, 4.17], [4.48, 6.42, 4.98], [6.28, 4.83, 5.79], [6.28, 7.23, 6.57], [8.09, 5.62, 7.41], [6.3, 4.05, 8.19], [6.31, 6.45, 8.93], [8.1, 4.85, 9.86], [4.5, 7.25, 10.61], [6.25, 5.68, 11.21], [7.84, 4.13, 12.31], [6.18, 5.62, 13.49], [4.43, 7.3, 14.0], [7.94, 4.75, 14.9], [6.22, 6.41, 15.73], [6.23, 3.95, 16.51], [8.04, 5.55, 17.27], [6.27, 7.15, 18.1], [6.26, 4.76, 18.91], [4.47, 6.37, 19.72], [6.26, 7.96, 20.52], [6.25, 5.55, 21.29], [4.47, 7.2, 22.12], [8.05, 7.22, 2.57], [9.84, 5.58, 3.41], [9.84, 8.01, 4.17], [8.06, 6.42, 4.99], [9.85, 4.82, 5.79], [9.85, 7.22, 6.6], [11.6, 5.63, 7.42], [9.85, 4.04, 8.23], [9.84, 6.44, 9.09], [11.58, 4.87, 9.87], [8.11, 7.26, 10.74], [9.81, 5.75, 11.77], [11.78, 4.27, 12.35], [9.78, 3.88, 13.69], [8.35, 6.92, 13.66], [11.68, 4.7, 14.91], [9.84, 6.27, 15.57], [9.8, 3.93, 16.45], [11.58, 5.5, 17.31], [9.79, 7.12, 18.09], [9.8, 4.73, 18.9], [8.04, 6.35, 19.71], [9.82, 7.95, 20.52], [9.82, 5.54, 21.28], [8.04, 7.19, 22.12], [1.05, 1.7, 11.46]]}, "notes_on_the_results": {"doubts": ["For Cd in place of Cu, with one Cu vacancy, at the boundary: its highest hop along [001] moves 4 atoms at once, by 7.5 Å in all, in a cell only 8.8 Å wide, so its barrier may depend on that width.", "For Cd in place of Cu, with one Cu vacancy, at the boundary: its highest hop along [1-20] moves 4 atoms at once, by 7.5 Å in all, in a cell only 8.8 Å wide, so its barrier may depend on that width.", "For Cd as an interstitial, or on a site beside an interstitial Cu atom, at the boundary: in this narrow cell it can travel through its periodic image, by a closed row of displaced atoms or by leaving a part of itself behind, which is no lone defect's route. Such forms, and the hops whose proposed paths do so, were set aside. "]}, "run_times": ["search for forms and paths on the learned potential PET-MAD, 32 runs (107 to 181 atoms): 2 to 5,524 s each on 8 vCPUs (AMD EPYC, AMD EPYC 9755, Intel Xeon).", "search for forms and paths on the learned potential PET-MAD, 5 runs (179 to 181 atoms): 38 to 4,883 s each on 16 vCPUs (AMD EPYC, Intel Xeon).", "r²SCAN relaxations of forms, paths and saddles in the DFT code, 38 runs (179 to 181 atoms): 123 to 3,868 s each on 16 vCPUs (AMD EPYC, AMD EPYC 9755, Intel Xeon, Intel Xeon 6975P-C).", "r²SCAN single point, with a search for lower electronic states, in the DFT code, 8 runs (107 to 180 atoms): 32 to 55 s each on one H200.", "PBEsol stresses of the perfect crystal, for its lattice, in the DFT code (1 atoms): 4 s on 16 vCPUs (AMD EPYC).", "PBEsol single point, with a search for lower electronic states, in the DFT code, 2 runs (179 to 180 atoms): 25 s each on one H200.", "RPBE stresses of the perfect crystal, for its lattice, in the DFT code (1 atoms): 5 s on 16 vCPUs (AMD EPYC).", "RPBE single point, with a search for lower electronic states, in the DFT code, 2 runs (179 to 180 atoms): 26 s each on one H200.", "r²SCAN relaxations of forms, paths and saddles in the DFT code, 24 runs (179 to 181 atoms): 10 to 49 s each on one H100.", "force constants on the learned potential PET-MAD, from which DFT's optimiser starts, 19 runs (179 to 181 atoms): 60 to 137 s each on 8 vCPUs (AMD EPYC, AMD EPYC 9755).", "r²SCAN single point, with a search for lower electronic states, in the DFT code, 11 runs (179 to 181 atoms): 59 to 69 s each on one H100.", "PBEsol single point, with a search for lower electronic states, in the DFT code, 5 runs (179 to 181 atoms): 29 to 38 s each on one H100.", "RPBE single point, with a search for lower electronic states, in the DFT code, 5 runs (179 to 181 atoms): 31 to 33 s each on one H100.", "r²SCAN single point, with a search for lower electronic states, in the DFT code, 9 runs (108 to 181 atoms): 371 to 1,887 s each on 16 vCPUs (AMD EPYC, Intel Xeon).", "PBEsol single point, with a search for lower electronic states, in the DFT code, 4 runs (180 to 181 atoms): 564 to 749 s each on 16 vCPUs (AMD EPYC, Intel Xeon).", "RPBE single point, with a search for lower electronic states, in the DFT code, 4 runs (180 to 181 atoms): 500 to 961 s each on 16 vCPUs (AMD EPYC, Intel Xeon).", "r²SCAN relaxations of forms, paths and saddles in the DFT code, 5 runs (107 to 108 atoms): 163 to 387 s each on 8 vCPUs (AMD EPYC, Intel Xeon).", "PBEsol single point, with a search for lower electronic states, in the DFT code, 4 runs (107 to 108 atoms): 311 to 517 s each on 8 vCPUs (AMD EPYC, Intel Xeon).", "RPBE single point, with a search for lower electronic states, in the DFT code, 4 runs (107 to 108 atoms): 339 to 499 s each on 8 vCPUs (AMD EPYC, Intel Xeon)."]}